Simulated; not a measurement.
{"material": "Fm-3m HoAs(100) on Fddd RuGa₂(010)", "family": "metals on semiconductors and insulators", "design": {"substrate": "RuGa2", "film": "HoAs", "fit": 1}, "method": "One abrupt interface between two stoichiometric slabs in vacuum, at 0 K, with the film strained to the substrate. Indices are on the axes of each space group's standard setting. Each crystal was relaxed beforehand in r²SCAN+rVV10 in VASP. The learned potential PET-MAD ranked its faces and endings, and with D3 chose the arrangement, and but for magnetic metals and some other magnets set the film's thinning and inner displacements and each slab's far face, which DFT holds as they are. r²SCAN+rVV10 in our DFT code (PAW, 480 eV, dipole correction) relaxed up to 6 Å on each side of the interface, and the same atoms of each slab alone, for up to three pairs of endings. The values are those of the pair with the highest work of separation less the cost of its two cuts, which is the potential's less what the bare slabs gain in DFT. Band edges are those of the unstrained bulk crystals in HSE06, plus any spin–orbit shift from r²SCAN in VASP, lined up by the atoms' potentials in each slab's middle, and followed to the interface along any field there.", "check_against_measurements": {"summary": "The barriers were compared with published measurements on 249 pairs, whatever face was measured and with a pair's two barriers related by its measured gap, and were 0.45 eV off for electrons and 0.53 for holes (root mean square), with the largest misses on wide gaps. Their differences between two substrates under one metal beat predicting none, though for electrons only narrowly without the gaps of over 5 eV, but those between two metals on one substrate didn't: they were 0.44 eV off against 0.38, though 70% of those measured at 0.2 eV or more had the right sign. The works were compared with those of 62 pairs, mostly from liquid drops on ceramics or glass and then raised by 28% (the median by which the solid metals' calculated surface energies exceed their liquids' measured surface tensions), and were 0.76 J/m² too high on average, most of all on nitrides, SiC and diamond, and their differences were worse than predicting none (1.04 against 0.54 J/m²). The dipole is unchecked. Where two metals' barriers were calculated to differ by 0.65 eV or more, the measured difference was typically a third of that, so a ranking of metals is the calculation's, and may not hold in real contacts. The 25 electron barriers that were calculated at 0.6 eV or less, with 1.5 eV or more for holes, were 0.5 eV too low on average. About a fifth of the library was added after this comparison: most of its magnets, ordered alloys and semimetals, every crystal of over 24 atoms, and those with Pr, Nd or a noble gas. Eleven electron barriers with those metals, seven of them Cr's, were then 0.77 eV off, or 0.43 without Cr on BN, which was 2.2 eV too low. Three more were stopped unfinished.", "properties": {"electron barrier": {"bar": "missed, with an error in a change of substrate of 0.63 eV, against a bar of 0.40 and 1.31 for predicting no change", "least_change_taken_as_resolved": "0.65 eV"}, "hole barrier": {"bar": "missed, with an error in a change of substrate of 0.80 eV, against a bar of 0.40 and 1.71 for predicting no change", "least_change_taken_as_resolved": "0.8 eV"}}, "failed": {"a barrier's change between two metals on one substrate": "an error of 0.44 eV, against a bar of 0.40 and 0.38 for predicting no change", "work of separation": "an error in a change of 1.04 J/m², against a bar of 0.45 and 0.54 for predicting no change"}}, "known_limit": "Against measurements of liquid metals on crystals with a gap, this method's works of separation did worse than predicting no change. They are those of ideal, clean faces, and can be many times the measured ones, above all on diamond, SiC and nitrides. Where our DFT code holds a lanthanide's 4f shell in the core, it uses pslibrary's PAW files with an added f projector. That projector was set by agreement with VASP, so a repeat in VASP isn't wholly independent.", "warnings": ["The 4f electrons of Ho are held in the core, as for a trivalent atom, by pslibrary's PAW files with an added f projector that was set by agreement with VASP.", "Nothing tests how far the two crystals would react in time, or whether this interface could be grown. Other faces, endings or oxygen contents can give very different values."], "caution": "Some of these results are doubtful; see the notes after them.", "substrate": {"formula": "RuGa2", "space_group": "Fddd", "lattice_lengths_A": [4.714, 8.158, 8.668], "face": "(010)", "cells_in_the_ending": 1, "outer_planes_before_relaxing": "Ga, Ru at 0.7 Å, Ga at 1.3 Å, Ga at 2.0 Å", "on_the_relaxed_bare_face": "each element's outermost atom lies at a depth of 0.0 Å for Ga and 0.7 Å for Ru", "hse06_gap_eV": 0.59, "r2scan_rvv10_gap_without_spin_orbit_coupling_eV": 0.28, "spin_orbit_coupling_included": true, "bare_ionisation_energy_eV": 4.74, "bare_electron_affinity_eV": 4.15}, "film": {"formula": "HoAs", "space_group": "Fm-3m", "lattice_lengths_A": [5.763, 5.763, 5.763], "face": "(100)", "cells_in_the_ending": 1, "outer_planes_before_relaxing": "HoAs, HoAs at 2.9 Å", "on_the_relaxed_bare_face": "each element's outermost atom lies at a depth of 0.0 Å for As and 0.2 Å for Ho", "note": "The lattice lengths are the unstrained crystal's, and the bare levels the strained film's.", "bare_work_function_eV": 3.96}, "fit": "5 cells of HoAs(100) on 4 of RuGa₂(010), with [031] along [001], in 81.7 Å² and 172 atoms; the film is strained by +3.5% and −4.9% in the plane and +0.5% along its normal", "values": {"electron_barrier_eV": 0.76, "hole_barrier_eV": -0.17, "work_of_separation_J_per_m2": 1.89, "shortest_distance_across_A": 2.37, "interface_dipole_eV": -0.94}, "standard_errors": {"electron_barrier_eV": 0.17, "hole_barrier_eV": 0.17, "interface_dipole_eV": 0.17}, "definitions": {"electron_barrier_eV": "The substrate's conduction edge less the Fermi level.", "hole_barrier_eV": "The Fermi level less the substrate's valence edge.", "work_of_separation_J_per_m2": "The energy to part the interface into two relaxed slabs, with the film still strained.", "shortest_distance_across_A": "The shortest distance between an atom of the substrate and one of the film.", "interface_dipole_eV": "How far joining raises the film's levels against the substrate's, from where a common vacuum level puts them.", "standard_errors": "Rough allowances for tied endings, a field in a slab, charge in r²SCAN's bands or a semimetal's gap on the k-mesh. They aren't statistical, and leave out the method's own error."}, "search": ["the learned potential PET-MAD, with D3's dispersion, relaxed 32 placings, and has a work of separation of 1.71 J/m² for this one", "RuGa₂ ends, before relaxing and in one cell of its face, in Ga, Ru at 0.7 Å, Ga at 1.3 Å, Ga at 2.0 Å", "HoAs ends, before relaxing and in one cell of its face, in HoAs, HoAs at 2.9 Å", "the potential has no spin, and was given Y in place of Ho"], "other_endings": [], "bonding": "shortest distance across 2.37 Å (As–Ga, the film's atom first); contacts within 1.17 times their covalent radii and 0.7 Å of both atoms' shortest: As–Ga 3.7 per nm² at 2.37–2.42 Å, As–Ru 4.9 per nm² at 2.56–2.88 Å, Ho–Ga 8.6 per nm² at 3.05–3.35 Å, Ho–Ru 4.9 per nm² at 3.34–3.36 Å", "structure": {"cell_A": [[0.0, 8.668, 0.0], [-9.428, 0.0, 0.0], [0.0, 0.0, 46.08]], "symbols": "Ga Ru Ga Ga Ru Ga Ga Ru Ga Ga Ru Ga Ga Ru Ga Ga Ru Ga Ga Ru Ga Ga Ru Ga Ga Ru Ga Ga Ru Ga Ga Ru Ga Ga Ru Ga Ga Ru Ga Ga Ru Ga Ga Ru Ga Ga Ru Ga Ga Ru Ga Ga Ru Ga Ga Ru Ga Ga Ru Ga Ga Ru Ga Ga Ru Ga Ga Ru Ga Ga Ru Ga Ga Ru Ga Ga Ru Ga Ga Ru Ga Ga Ru Ga Ga Ru Ga Ga Ru Ga Ga Ru Ga Ga Ru Ga Ga Ru Ga Ga Ru Ga Ga Ru Ga Ga Ru Ga Ga Ru Ga Ga Ru Ga Ga Ru Ga Ga Ru Ga Ga Ru Ga Ga Ru Ga Ga Ru Ga Ga Ru Ga Ho As Ho As Ho As Ho As Ho As Ho As Ho As Ho As Ho As Ho As Ho As Ho As Ho As Ho As Ho As Ho As Ho As Ho As Ho As Ho As", "substrate_atoms": 132, "positions_from_the_learned_potential_A": [[-7.05, 4.32, 6.91], [-5.88, 6.49, 7.65], [-4.7, 4.33, 8.09], [-3.53, 6.5, 8.74], [-7.07, 4.33, 9.61], [-5.89, 6.5, 10.17], [-4.71, 4.33, 10.9], [-3.53, 6.5, 11.6], [-7.07, 4.33, 12.21], [-5.89, 6.5, 12.93], [-4.71, 4.33, 13.59], [-3.54, 6.5, 14.25], [-7.07, 4.33, 14.97], [-5.89, 6.5, 15.63], [-4.71, 4.33, 16.29], [-3.54, 6.5, 17.01], [-7.07, 4.33, 17.67], [-5.89, 6.5, 18.33], [-4.71, 4.33, 19.05], [-3.54, 6.5, 19.71], [-7.07, 4.33, 20.37], [-5.89, 6.5, 21.09], [-4.71, 4.33, 21.75], [-3.54, 6.5, 22.41], [-7.07, 4.33, 23.13], [-5.89, 6.51, 23.78], [-4.72, 4.33, 24.42], [-3.55, 6.49, 25.16], [-7.08, 4.36, 25.76], [-5.9, 6.51, 26.67], [-4.71, 4.33, 27.17], [-3.55, 6.47, 27.79], [-7.14, 4.37, 28.23], [-4.69, 8.65, 6.91], [-3.53, 2.16, 7.65], [-2.34, 8.67, 8.09], [-1.17, 2.17, 8.74], [-4.71, 8.67, 9.61], [-3.53, 2.16, 10.17], [-2.36, 8.66, 10.9], [-1.18, 2.17, 11.6], [-4.71, 0.0, 12.21], [-3.54, 2.17, 12.93], [-2.36, 0.0, 13.59], [-1.18, 2.17, 14.25], [-4.71, 0.0, 14.97], [-3.54, 2.17, 15.63], [-2.36, 0.0, 16.29], [-1.18, 2.17, 17.01], [-4.71, 0.0, 17.67], [-3.54, 2.17, 18.33], [-2.36, 0.0, 19.05], [-1.18, 2.17, 19.71], [-4.71, 0.0, 20.37], [-3.54, 2.17, 21.09], [-2.36, 0.0, 21.75], [-1.18, 2.17, 22.41], [-4.71, 0.0, 23.13], [-3.53, 2.16, 23.78], [-2.37, 8.66, 24.44], [-1.19, 2.15, 25.13], [-4.71, 0.0, 25.81], [-3.54, 2.16, 26.66], [-2.4, 8.65, 27.22], [-1.17, 2.14, 27.84], [-4.72, 8.66, 28.4], [-2.34, 4.32, 6.91], [-1.17, 6.49, 7.65], [-9.41, 4.33, 8.09], [-8.24, 6.5, 8.74], [-2.35, 4.33, 9.61], [-1.17, 6.5, 10.17], [-9.43, 4.33, 10.9], [-8.25, 6.5, 11.6], [-2.36, 4.33, 12.21], [-1.18, 6.5, 12.93], [0.0, 4.33, 13.59], [-8.25, 6.5, 14.25], [-2.36, 4.33, 14.97], [-1.18, 6.5, 15.63], [0.0, 4.33, 16.29], [-8.25, 6.5, 17.01], [-2.36, 4.33, 17.67], [-1.18, 6.5, 18.33], [0.0, 4.33, 19.05], [-8.25, 6.5, 19.71], [-2.36, 4.33, 20.37], [-1.18, 6.5, 21.09], [0.0, 4.33, 21.75], [-8.25, 6.5, 22.41], [-2.36, 4.33, 23.13], [-1.18, 6.5, 23.77], [-0.0, 4.33, 24.42], [-8.25, 6.51, 25.13], [-2.34, 4.31, 25.76], [-1.19, 6.51, 26.59], [-0.0, 4.34, 27.15], [-8.25, 6.54, 27.85], [-2.3, 4.3, 28.23], [-9.41, 8.65, 6.91], [-8.24, 2.16, 7.65], [-7.05, 8.67, 8.09], [-5.89, 2.17, 8.74], [-9.43, 8.67, 9.61], [-8.25, 2.16, 10.17], [-7.07, 8.66, 10.9], [-5.89, 2.17, 11.6], [-9.43, 0.0, 12.21], [-8.25, 2.17, 12.93], [-7.07, 0.0, 13.59], [-5.89, 2.17, 14.25], [0.0, 0.0, 14.97], [-8.25, 2.17, 15.63], [-7.07, 0.0, 16.29], [-5.89, 2.17, 17.01], [0.0, 0.0, 17.67], [-8.25, 2.17, 18.33], [-7.07, 0.0, 19.05], [-5.89, 2.17, 19.71], [0.0, 0.0, 20.37], [-8.25, 2.17, 21.09], [-7.07, 0.0, 21.75], [-5.89, 2.17, 22.41], [0.0, 0.0, 23.13], [-8.24, 2.17, 23.77], [-7.06, 0.01, 24.44], [-5.89, 2.17, 25.16], [-9.43, 0.0, 25.74], [-8.24, 2.17, 26.59], [-7.03, 0.03, 27.21], [-5.88, 2.19, 27.79], [-9.42, 0.01, 28.19], [-0.93, 1.73, 39.02], [-3.76, 2.6, 39.17], [-3.76, 2.59, 36.22], [-0.93, 1.73, 36.19], [-0.93, 1.74, 33.27], [-3.75, 2.61, 33.26], [-3.71, 2.53, 30.32], [-0.9, 1.76, 30.38], [-6.59, 3.46, 39.02], [-9.42, 4.33, 39.17], [-9.42, 4.33, 36.22], [-6.59, 3.46, 36.19], [-6.58, 3.46, 33.29], [-9.42, 4.33, 33.27], [-9.42, 4.33, 30.4], [-6.48, 3.36, 30.3], [-8.48, 6.93, 39.02], [-1.87, 7.8, 39.17], [-1.88, 7.8, 36.22], [-8.48, 6.93, 36.19], [-8.47, 6.93, 33.27], [-1.87, 7.8, 33.29], [-1.91, 7.85, 30.39], [-8.51, 6.91, 30.39], [-4.71, 8.67, 39.02], [-7.53, 0.86, 39.17], [-7.53, 0.86, 36.22], [-4.7, 8.66, 36.19], [-4.7, 0.0, 33.43], [-7.54, 0.87, 33.28], [-7.49, 0.81, 30.39], [-4.7, 8.67, 30.77], [-2.82, 5.2, 39.02], [-5.65, 6.06, 39.17], [-5.65, 6.06, 36.22], [-2.82, 5.2, 36.19], [-2.83, 5.21, 33.29], [-5.65, 6.05, 33.26], [-5.7, 6.13, 30.33], [-2.94, 5.31, 30.3]], "relaxed_positions_A": [[-7.05, 4.32, 6.91], [-5.88, 6.49, 7.65], [-4.7, 4.33, 8.09], [-3.53, 6.5, 8.74], [-7.07, 4.33, 9.61], [-5.89, 6.5, 10.17], [-4.71, 4.33, 10.9], [-3.53, 6.5, 11.6], [-7.07, 4.33, 12.21], [-5.89, 6.5, 12.93], [-4.71, 4.33, 13.59], [-3.54, 6.5, 14.25], [-7.07, 4.33, 14.97], [-5.89, 6.5, 15.63], [-4.71, 4.33, 16.29], [-3.54, 6.5, 17.01], [-7.07, 4.33, 17.67], [-5.89, 6.5, 18.33], [-4.71, 4.33, 19.05], [-3.54, 6.5, 19.71], [-7.07, 4.33, 20.37], [-5.89, 6.5, 21.09], [-4.71, 4.33, 21.75], [-3.54, 6.5, 22.41], [-7.07, 4.33, 23.13], [-5.89, 6.5, 23.81], [-4.71, 4.33, 24.42], [-3.55, 6.49, 25.18], [-7.09, 4.36, 25.8], [-5.89, 6.52, 26.71], [-4.71, 4.33, 27.15], [-3.54, 6.47, 27.82], [-7.1, 4.37, 28.25], [-4.69, 8.65, 6.91], [-3.53, 2.16, 7.65], [-2.34, 8.67, 8.09], [-1.17, 2.17, 8.74], [-4.71, 8.67, 9.61], [-3.53, 2.16, 10.17], [-2.36, 8.66, 10.9], [-1.18, 2.17, 11.6], [-4.71, 0.0, 12.21], [-3.54, 2.17, 12.93], [-2.36, 0.0, 13.59], [-1.18, 2.17, 14.25], [-4.71, 0.0, 14.97], [-3.54, 2.17, 15.63], [-2.36, 0.0, 16.29], [-1.18, 2.17, 17.01], [-4.71, 0.0, 17.67], [-3.54, 2.17, 18.33], [-2.36, 0.0, 19.05], [-1.18, 2.17, 19.71], [-4.71, 0.0, 20.37], [-3.54, 2.17, 21.09], [-2.36, 0.0, 21.75], [-1.18, 2.17, 22.41], [-4.71, 0.0, 23.13], [-3.54, 2.16, 23.81], [-2.37, 8.66, 24.44], [-1.18, 2.15, 25.15], [-4.71, 0.0, 25.83], [-3.54, 2.15, 26.7], [-2.39, 8.64, 27.21], [-1.17, 2.14, 27.91], [-4.71, 8.67, 28.38], [-2.34, 4.32, 6.91], [-1.17, 6.49, 7.65], [-9.41, 4.33, 8.09], [-8.24, 6.5, 8.74], [-2.35, 4.33, 9.61], [-1.17, 6.5, 10.17], [-9.43, 4.33, 10.9], [-8.25, 6.5, 11.6], [-2.36, 4.33, 12.21], [-1.18, 6.5, 12.93], [0.0, 4.33, 13.59], [-8.25, 6.5, 14.25], [-2.36, 4.33, 14.97], [-1.18, 6.5, 15.63], [0.0, 4.33, 16.29], [-8.25, 6.5, 17.01], [-2.36, 4.33, 17.67], [-1.18, 6.5, 18.33], [0.0, 4.33, 19.05], [-8.25, 6.5, 19.71], [-2.36, 4.33, 20.37], [-1.18, 6.5, 21.09], [0.0, 4.33, 21.75], [-8.25, 6.5, 22.41], [-2.36, 4.33, 23.13], [-1.18, 6.5, 23.8], [-0.0, 4.33, 24.43], [-8.24, 6.52, 25.15], [-2.34, 4.31, 25.79], [-1.19, 6.5, 26.63], [0.0, 4.34, 27.17], [-8.26, 6.53, 27.91], [-2.33, 4.3, 28.25], [-9.41, 8.65, 6.91], [-8.24, 2.16, 7.65], [-7.05, 8.67, 8.09], [-5.89, 2.17, 8.74], [-9.43, 8.67, 9.61], [-8.25, 2.16, 10.17], [-7.07, 8.66, 10.9], [-5.89, 2.17, 11.6], [-9.43, 0.0, 12.21], [-8.25, 2.17, 12.93], [-7.07, 0.0, 13.59], [-5.89, 2.17, 14.25], [0.0, 0.0, 14.97], [-8.25, 2.17, 15.63], [-7.07, 0.0, 16.29], [-5.89, 2.17, 17.01], [0.0, 0.0, 17.67], [-8.25, 2.17, 18.33], [-7.07, 0.0, 19.05], [-5.89, 2.17, 19.71], [0.0, 0.0, 20.37], [-8.25, 2.17, 21.09], [-7.07, 0.0, 21.75], [-5.89, 2.17, 22.41], [0.0, 0.0, 23.13], [-8.25, 2.17, 23.8], [-7.06, 0.01, 24.44], [-5.88, 2.18, 25.18], [-9.43, 0.0, 25.78], [-8.24, 2.17, 26.63], [-7.04, 0.03, 27.21], [-5.89, 2.19, 27.83], [-9.43, 0.01, 28.23], [-0.94, 1.73, 39.0], [-3.76, 2.6, 39.15], [-3.76, 2.59, 36.19], [-0.93, 1.73, 36.16], [-0.94, 1.73, 33.27], [-3.76, 2.61, 33.28], [-3.72, 2.55, 30.35], [-0.9, 1.74, 30.43], [-6.59, 3.46, 39.0], [-9.42, 4.33, 39.15], [-9.42, 4.33, 36.19], [-6.59, 3.46, 36.16], [-6.58, 3.46, 33.31], [-9.42, 4.33, 33.29], [-9.42, 4.33, 30.42], [-6.49, 3.37, 30.37], [-8.48, 6.93, 39.0], [-1.88, 7.8, 39.15], [-1.88, 7.8, 36.19], [-8.48, 6.93, 36.16], [-8.47, 6.92, 33.27], [-1.87, 7.79, 33.31], [-1.93, 7.84, 30.43], [-8.51, 6.91, 30.43], [-4.71, 8.67, 39.0], [-7.53, 0.86, 39.15], [-7.53, 0.86, 36.19], [-4.7, 8.66, 36.16], [-4.7, -0.01, 33.43], [-7.54, 0.87, 33.31], [-7.47, 0.82, 30.44], [-4.7, 8.66, 30.76], [-2.82, 5.2, 39.0], [-5.65, 6.06, 39.15], [-5.65, 6.06, 36.19], [-2.82, 5.2, 36.16], [-2.83, 5.2, 33.31], [-5.65, 6.05, 33.28], [-5.69, 6.11, 30.36], [-2.92, 5.29, 30.38]], "largest_force_eV_per_A": 0.016}, "notes_on_the_results": {"warnings": ["The slab of RuGa₂ carries a field, by which its levels are put 0.19 eV lower at the interface than in its middle. The values are less sure for that.", "Alone, the slab of RuGa₂ has states deep in its gap, as a face that isn't fully reconstructed does. Its bare levels, the dipole and the work may therefore be far from a real surface's, and so may the line-up where the crystals hardly bond.", "A negative barrier's size isn't reliable, since the edges were corrected after the charge had settled, and the k-mesh misses the band's extremum. It means that there is little or no barrier, and that the other is about the gap.", "HoAs has few states at its Fermi level, which its faces, strain or doping can therefore move, and it's calculated without spin–orbit coupling."]}, "run_times": ["structure search with the learned potential PET-MAD and D3 (172 atoms): 177 s on 16 vCPUs (Intel Xeon).", "r²SCAN+rVV10 potentials and edges of a bulk crystal in our DFT code (6 atoms): 5 s on 16 vCPUs (AMD EPYC).", "HSE06 band edges of a bulk crystal in our DFT code (6 atoms): 21 s on 16 vCPUs (AMD EPYC).", "r²SCAN+rVV10 relaxation of a slab in our DFT code, 3 runs (40 to 172 atoms): 38 to 1,090 s each on 16 vCPUs (Intel Xeon).", "r²SCAN+rVV10 single point of a slab in our DFT code, 2 runs (132 to 172 atoms): 163 to 813 s each on 60 vCPUs (AMD EPYC, Intel Xeon).", "r²SCAN+rVV10 single point of a slab in our DFT code (40 atoms): 99 s on 16 vCPUs (Intel Xeon)."]}